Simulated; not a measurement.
{"material": "F-43m AlP(110) on P6₃/mmc WSe₂(0001)", "family": "junctions of semiconductors and insulators", "design": {"substrate": "WSe2", "film": "AlP", "fit": 1}, "method": "One abrupt interface between two stoichiometric slabs in vacuum, at 0 K, with the film strained to the substrate. Indices are on the axes of each space group's standard setting. Each crystal was relaxed beforehand in r²SCAN+rVV10 in VASP. The learned potential PET-MAD ranked its faces and endings, and with D3 chose the arrangement, and but for magnetic metals and some other magnets set the film's thinning and inner displacements and each slab's far face, which DFT holds as they are. r²SCAN+rVV10 in our DFT code (PAW, 480 eV, dipole correction) relaxed up to 6 Å on each side of the interface, and the same atoms of each slab alone, for up to three pairs of endings. The values are those of the pair with the highest work of separation less the cost of its two cuts, which is the potential's less what the bare slabs gain in DFT. Band edges are those of the unstrained bulk crystals in HSE06, plus any spin–orbit shift from r²SCAN in VASP, lined up by the atoms' potentials in each slab's middle, and followed to the interface along any field there.", "check_against_measurements": {"summary": "The valence offsets were compared with published measurements on 103 pairs, whatever face was measured, and the conduction offsets on 40, many of them derived from measured gaps. They were 0.91 and 0.93 eV off (root mean square). Half of the valence offsets were within 0.38 eV, but 19 missed by over 1 eV, and the worst by 3.9 eV. Sorted afterwards, those with a face that is said to be made neutral by a partly filled plane, or with a warning of a field, did no better than predicting no change, and those with a gap of over 6 eV were about 1.2 eV off. The work and the dipole are unchecked. About a fifth of the library was added after this comparison: most of its magnets, ordered alloys and semimetals, every crystal of over 24 atoms, and those with Pr, Nd or a noble gas.", "properties": {"valence offset": {"bar": "missed, with a mean error in a change of 0.92 eV, against a bar of 0.35 and 1.76 for predicting no change", "least_change_taken_as_resolved": "0.95 eV"}, "conduction offset": {"bar": "missed, with a mean error in a change of 0.70 eV, against a bar of 0.35 and 1.42 for predicting no change", "least_change_taken_as_resolved": "0.95 eV"}}}, "known_limit": "Our DFT code often warns that a k-mesh, which is shifted off Γ, lacks the crystal's symmetry. For 107 bulk crystals with that warning, the HSE06 gaps were within 0.1 eV of VASP's. Its effect on the slabs is untested.", "warnings": ["Nothing tests how far the two crystals would react in time, or whether this interface could be grown. Other faces, endings or oxygen contents can give very different values."], "substrate": {"formula": "WSe2", "space_group": "P6_3/mmc", "lattice_lengths_A": [3.299, 3.299, 13.083], "face": "(0001)", "cells_in_the_ending": 1, "outer_planes_before_relaxing": "Se, W at 1.7 Å", "on_the_relaxed_bare_face": "each element's outermost atom lies at a depth of 0.0 Å for Se and 1.7 Å for W", "hse06_gap_eV": 1.42, "r2scan_rvv10_gap_without_spin_orbit_coupling_eV": 1.12, "spin_orbit_coupling_included": true, "bare_ionisation_energy_eV": 5.12, "bare_electron_affinity_eV": 3.7}, "film": {"formula": "AlP", "space_group": "F-43m", "lattice_lengths_A": [5.464, 5.464, 5.464], "face": "(110)", "cells_in_the_ending": 1, "outer_planes_before_relaxing": "AlP, AlP at 1.9 Å", "on_the_relaxed_bare_face": "each element's outermost atom lies at a depth of 0.0 Å for P and 0.6 Å for Al", "note": "The lattice lengths are the unstrained crystal's, and the bare levels the strained film's.", "hse06_gap_eV": 2.27, "r2scan_rvv10_gap_without_spin_orbit_coupling_eV": 1.86, "spin_orbit_coupling_included": false, "bare_ionisation_energy_eV": 6.48, "bare_electron_affinity_eV": 4.21}, "fit": "5 cells of AlP(110) on 12 of WSe₂(0001), with [1-1-1] along [11-20], in 113.1 Å² and 244 atoms; the film is strained by +4.6% and +2.5% in the plane and −1.6% along its normal", "values": {"valence_offset_eV": -1.3, "conduction_offset_eV": -0.45, "work_of_separation_J_per_m2": 0.24, "shortest_distance_across_A": 3.43, "interface_dipole_eV": 0.06, "alignment": "staggered (type II), with the lower conduction edge in AlP and the higher valence edge in WSe₂"}, "standard_errors": {}, "definitions": {"valence_offset_eV": "The film's valence edge less the substrate's.", "conduction_offset_eV": "The film's conduction edge less the substrate's.", "work_of_separation_J_per_m2": "The energy to part the interface into two relaxed slabs, with the film still strained.", "shortest_distance_across_A": "The shortest distance between an atom of the substrate and one of the film.", "interface_dipole_eV": "How far joining raises the film's levels against the substrate's, from where a common vacuum level puts them."}, "search": ["the learned potential PET-MAD, with D3's dispersion, relaxed 32 placings, and has a work of separation of 0.26 J/m² for this one", "WSe₂ ends, before relaxing and in one cell of its face, in Se, W at 1.7 Å", "AlP ends, before relaxing and in one cell of its face, in AlP, AlP at 1.9 Å"], "other_endings": [], "bonding": "shortest distance across 3.43 Å (P–Se, the film's atom first); contacts within 1.17 times their covalent radii and 0.7 Å of both atoms' shortest: none", "structure": {"cell_A": [[-9.898, 0.0, 0.0], [3.299, -11.429, 0.0], [0.0, 0.0, 57.6]], "symbols": "Se W Se Se W Se Se W Se Se W Se Se W Se Se W Se Se W Se Se W Se Se W Se Se W Se Se W Se Se W Se Se W Se Se W Se Se W Se Se W Se Se W Se Se W Se Se W Se Se W Se Se W Se Se W Se Se W Se Se W Se Se W Se Se W Se Se W Se Se W Se Se W Se Se W Se Se W Se Se W Se Se W Se Se W Se Se W Se Se W Se Se W Se Se W Se Se W Se Se W Se Se W Se Se W Se Se W Se Se W Se Se W Se Se W Se Se W Se Se W Se Al P Al P Al P Al P Al P Al P Al P Al P Al P Al P Al P Al P Al P Al P Al P Al P Al P Al P Al P Al P Al P Al P Al P Al P Al P Al P Al P Al P Al P Al P Al P Al P Al P Al P Al P Al P Al P Al P Al P Al P Al P Al P Al P Al P Al P Al P Al P Al P Al P Al P", "substrate_atoms": 144, "positions_from_the_learned_potential_A": [[-3.29, -7.63, 6.95], [-4.95, -6.67, 8.61], [-3.3, -7.63, 10.27], [-4.95, -6.67, 13.59], [-3.3, -7.62, 15.25], [-4.95, -6.67, 16.92], [-3.3, -7.62, 20.13], [-4.95, -6.67, 21.79], [-3.3, -7.62, 23.46], [-4.92, -6.69, 26.77], [-3.26, -7.63, 28.42], [-4.91, -6.69, 30.11], [-4.94, -4.77, 6.95], [-6.59, -3.82, 8.61], [-4.95, -4.77, 10.27], [-6.6, -3.81, 13.59], [-4.95, -4.76, 15.25], [-6.6, -3.81, 16.92], [-4.95, -4.76, 20.13], [-6.6, -3.81, 21.79], [-4.95, -4.76, 23.46], [-6.56, -3.83, 26.78], [-4.91, -4.78, 28.44], [-6.56, -3.83, 30.11], [-6.59, -1.91, 6.95], [-8.24, -0.96, 8.61], [-6.59, -1.91, 10.27], [-8.25, -0.95, 13.59], [-6.6, -1.9, 15.25], [-8.25, -0.95, 16.92], [-6.6, -1.9, 20.13], [-8.25, -0.95, 21.79], [-6.6, -1.9, 23.46], [-8.21, -0.97, 26.78], [-6.56, -1.92, 28.44], [-8.21, -0.97, 30.11], [0.01, -7.63, 6.95], [-1.65, -6.67, 8.61], [0.0, -7.63, 10.27], [-1.65, -6.67, 13.59], [0.0, -7.62, 15.25], [-1.65, -6.67, 16.92], [0.0, -7.62, 20.13], [-1.65, -6.67, 21.79], [0.0, -7.62, 23.46], [-1.61, -6.69, 26.75], [0.03, -7.64, 28.42], [-1.62, -6.68, 30.08], [-1.64, -4.77, 6.95], [-3.3, -3.82, 8.61], [-1.65, -4.77, 10.27], [-3.3, -3.81, 13.59], [-1.65, -4.76, 15.25], [-3.3, -3.81, 16.92], [-1.65, -4.76, 20.13], [-3.3, -3.81, 21.79], [-1.65, -4.76, 23.46], [-3.27, -3.83, 26.76], [-1.61, -4.78, 28.41], [-3.25, -3.83, 30.07], [-3.29, -1.91, 6.95], [-4.95, -0.96, 8.61], [-3.3, -1.91, 10.27], [-4.95, -0.95, 13.59], [-3.3, -1.9, 15.25], [-4.95, -0.95, 16.92], [-3.3, -1.9, 20.13], [-4.95, -0.95, 21.79], [-3.3, -1.9, 23.46], [-4.92, -0.97, 26.76], [-3.27, -1.93, 28.42], [-4.91, -0.97, 30.1], [-1.64, -10.48, 6.95], [-3.3, -9.53, 8.61], [-1.65, -10.48, 10.27], [-3.3, -9.52, 13.59], [-1.65, -10.48, 15.25], [-3.3, -9.52, 16.92], [-1.65, -10.48, 20.13], [-3.3, -9.52, 21.79], [-1.65, -10.48, 23.46], [-3.27, -9.55, 26.77], [-1.61, -10.5, 28.42], [-3.25, -9.53, 30.08], [-6.59, -7.63, 6.95], [1.65, -6.67, 8.61], [-6.59, -7.63, 10.27], [1.65, -6.67, 13.59], [-6.6, -7.62, 15.25], [1.65, -6.67, 16.92], [-6.6, -7.62, 20.13], [1.65, -6.67, 21.79], [-6.6, -7.62, 23.46], [1.69, -6.69, 26.78], [-6.56, -7.64, 28.45], [1.67, -6.7, 30.1], [-8.24, -4.77, 6.95], [0.0, -3.82, 8.61], [-8.24, -4.77, 10.27], [0.0, -3.81, 13.59], [-8.25, -4.76, 15.25], [0.0, -3.81, 16.92], [-8.25, -4.76, 20.13], [0.0, -3.81, 21.79], [-8.25, -4.76, 23.46], [0.05, -3.82, 26.77], [-8.21, -4.78, 28.44], [0.03, -3.83, 30.11], [0.01, -1.91, 6.95], [-1.65, -0.96, 8.61], [0.0, -1.91, 10.27], [-1.65, -0.95, 13.59], [0.0, -1.9, 15.25], [-1.65, -0.95, 16.92], [0.0, -1.9, 20.13], [-1.65, -0.95, 21.79], [0.0, -1.9, 23.46], [-1.61, -0.97, 26.77], [0.04, -1.92, 28.44], [-1.63, -0.98, 30.07], [1.66, -10.48, 6.95], [0.0, -9.53, 8.61], [1.65, -10.48, 10.27], [0.0, -9.52, 13.59], [1.65, -10.48, 15.25], [0.0, -9.52, 16.92], [1.65, -10.48, 20.13], [0.0, -9.52, 21.79], [1.65, -10.48, 23.46], [0.04, -9.55, 26.76], [1.68, -10.5, 28.43], [0.04, -9.54, 30.09], [-4.94, -10.48, 6.95], [-6.59, -9.53, 8.61], [-4.95, -10.48, 10.27], [-6.6, -9.52, 13.59], [-4.95, -10.48, 15.25], [-6.6, -9.52, 16.92], [-4.95, -10.48, 20.13], [-6.6, -9.52, 21.79], [-4.95, -10.48, 23.46], [-6.56, -9.54, 26.78], [-4.91, -10.49, 28.45], [-6.57, -9.55, 30.12], [0.27, -9.23, 50.08], [2.53, -8.97, 50.65], [-6.57, -10.06, 48.71], [-0.83, -7.74, 48.64], [0.04, -8.92, 46.72], [2.49, -8.91, 46.75], [-6.57, -10.05, 44.84], [-0.83, -7.75, 44.84], [0.03, -8.91, 42.94], [2.47, -8.89, 42.94], [-6.57, -10.05, 41.04], [-0.83, -7.75, 41.04], [0.03, -8.91, 39.14], [2.47, -8.89, 39.14], [-6.56, -10.06, 37.26], [-0.81, -7.76, 37.23], [0.03, -8.91, 35.29], [2.47, -8.88, 35.34], [-6.35, -10.36, 33.88], [-0.76, -7.83, 33.33], [-3.03, -4.66, 50.08], [-0.77, -4.4, 50.65], [0.03, -5.49, 48.71], [-4.13, -3.17, 48.64], [-3.26, -4.35, 46.72], [-0.81, -4.34, 46.75], [0.03, -5.48, 44.84], [-4.12, -3.17, 44.84], [-3.27, -4.34, 42.94], [-0.83, -4.32, 42.94], [0.03, -5.48, 41.04], [-4.12, -3.17, 41.04], [-3.27, -4.34, 39.14], [-0.83, -4.32, 39.14], [0.03, -5.49, 37.26], [-4.11, -3.19, 37.23], [-3.27, -4.34, 35.29], [-0.83, -4.31, 35.34], [0.25, -5.79, 33.88], [-4.09, -3.23, 33.36], [-6.33, -0.09, 50.08], [-0.77, -11.26, 50.65], [-3.27, -0.92, 48.71], [-4.13, -10.03, 48.64], [-3.26, -11.21, 46.72], [-0.81, -11.19, 46.75], [-3.27, -0.91, 44.84], [-4.12, -10.03, 44.84], [-3.27, -11.2, 42.94], [-0.83, -11.17, 42.94], [-3.27, -0.91, 41.04], [-4.12, -10.03, 41.04], [-3.27, -11.2, 39.14], [-0.83, -11.17, 39.14], [-3.26, -0.92, 37.27], [-4.11, -10.04, 37.24], [-3.27, -11.2, 35.3], [-0.83, -11.16, 35.34], [-3.04, -1.21, 33.9], [-4.07, -10.12, 33.36], [-6.33, -6.95, 50.08], [-4.07, -6.68, 50.65], [-3.27, -7.77, 48.71], [-7.43, -5.45, 48.64], [-6.56, -6.64, 46.72], [-4.11, -6.62, 46.75], [-3.27, -7.77, 44.84], [-7.42, -5.46, 44.84], [-6.57, -6.63, 42.94], [-4.12, -6.6, 42.94], [-3.27, -7.77, 41.04], [-7.42, -5.46, 41.04], [-6.57, -6.63, 39.14], [-4.12, -6.6, 39.14], [-3.26, -7.77, 37.26], [-7.41, -5.47, 37.23], [-6.57, -6.62, 35.29], [-4.13, -6.59, 35.33], [-3.04, -8.08, 33.89], [-7.36, -5.54, 33.35], [0.27, -2.38, 50.08], [-7.36, -2.11, 50.65], [-6.57, -3.2, 48.71], [-0.83, -0.88, 48.64], [0.04, -2.06, 46.72], [-7.41, -2.05, 46.75], [-6.57, -3.2, 44.84], [-0.83, -0.89, 44.84], [0.03, -2.05, 42.94], [-7.42, -2.03, 42.94], [-6.57, -3.2, 41.04], [-0.83, -0.89, 41.04], [0.03, -2.05, 39.14], [-7.42, -2.03, 39.14], [-6.56, -3.2, 37.27], [-0.81, -0.9, 37.24], [0.03, -2.05, 35.31], [-7.43, -2.02, 35.35], [-6.35, -3.5, 33.9], [-0.75, -0.97, 33.36]], "relaxed_positions_A": [[-3.29, -7.63, 6.95], [-4.95, -6.67, 8.61], [-3.3, -7.63, 10.27], [-4.95, -6.67, 13.59], [-3.3, -7.62, 15.25], [-4.95, -6.67, 16.92], [-3.3, -7.62, 20.13], [-4.95, -6.67, 21.79], [-3.3, -7.62, 23.46], [-4.93, -6.68, 26.74], [-3.27, -7.63, 28.39], [-4.91, -6.68, 30.09], [-4.94, -4.77, 6.95], [-6.59, -3.82, 8.61], [-4.95, -4.77, 10.27], [-6.6, -3.81, 13.59], [-4.95, -4.76, 15.25], [-6.6, -3.81, 16.92], [-4.95, -4.76, 20.13], [-6.6, -3.81, 21.79], [-4.95, -4.76, 23.46], [-6.57, -3.82, 26.76], [-4.91, -4.78, 28.41], [-6.56, -3.82, 30.08], [-6.59, -1.91, 6.95], [-8.24, -0.96, 8.61], [-6.59, -1.91, 10.27], [-8.25, -0.95, 13.59], [-6.6, -1.9, 15.25], [-8.25, -0.95, 16.92], [-6.6, -1.9, 20.13], [-8.25, -0.95, 21.79], [-6.6, -1.9, 23.46], [-8.22, -0.96, 26.75], [-6.57, -1.91, 28.42], [-8.22, -0.97, 30.09], [0.01, -7.63, 6.95], [-1.65, -6.67, 8.61], [0.0, -7.63, 10.27], [-1.65, -6.67, 13.59], [0.0, -7.62, 15.25], [-1.65, -6.67, 16.92], [0.0, -7.62, 20.13], [-1.65, -6.67, 21.79], [0.0, -7.62, 23.46], [-1.62, -6.68, 26.73], [0.03, -7.64, 28.4], [-1.62, -6.67, 30.06], [-1.64, -4.77, 6.95], [-3.3, -3.82, 8.61], [-1.65, -4.77, 10.27], [-3.3, -3.81, 13.59], [-1.65, -4.76, 15.25], [-3.3, -3.81, 16.92], [-1.65, -4.76, 20.13], [-3.3, -3.81, 21.79], [-1.65, -4.76, 23.46], [-3.27, -3.83, 26.73], [-1.61, -4.77, 28.39], [-3.25, -3.83, 30.05], [-3.29, -1.91, 6.95], [-4.95, -0.96, 8.61], [-3.3, -1.91, 10.27], [-4.95, -0.95, 13.59], [-3.3, -1.9, 15.25], [-4.95, -0.95, 16.92], [-3.3, -1.9, 20.13], [-4.95, -0.95, 21.79], [-3.3, -1.9, 23.46], [-4.93, -0.97, 26.73], [-3.27, -1.92, 28.39], [-4.91, -0.96, 30.07], [-1.64, -10.48, 6.95], [-3.3, -9.53, 8.61], [-1.65, -10.48, 10.27], [-3.3, -9.52, 13.59], [-1.65, -10.48, 15.25], [-3.3, -9.52, 16.92], [-1.65, -10.48, 20.13], [-3.3, -9.52, 21.79], [-1.65, -10.48, 23.46], [-3.27, -9.54, 26.74], [-1.61, -10.49, 28.4], [-3.25, -9.53, 30.06], [-6.59, -7.63, 6.95], [1.65, -6.67, 8.61], [-6.59, -7.63, 10.27], [1.65, -6.67, 13.59], [-6.6, -7.62, 15.25], [1.65, -6.67, 16.92], [-6.6, -7.62, 20.13], [1.65, -6.67, 21.79], [-6.6, -7.62, 23.46], [1.68, -6.68, 26.75], [-6.57, -7.63, 28.42], [1.67, -6.69, 30.08], [-8.24, -4.77, 6.95], [0.0, -3.82, 8.61], [-8.24, -4.77, 10.27], [0.0, -3.81, 13.59], [-8.25, -4.76, 15.25], [0.0, -3.81, 16.92], [-8.25, -4.76, 20.13], [0.0, -3.81, 21.79], [-8.25, -4.76, 23.46], [0.05, -3.82, 26.74], [-8.22, -4.78, 28.42], [0.02, -3.83, 30.09], [0.01, -1.91, 6.95], [-1.65, -0.96, 8.61], [0.0, -1.91, 10.27], [-1.65, -0.95, 13.59], [0.0, -1.9, 15.25], [-1.65, -0.95, 16.92], [0.0, -1.9, 20.13], [-1.65, -0.95, 21.79], [0.0, -1.9, 23.46], [-1.61, -0.97, 26.74], [0.03, -1.92, 28.42], [-1.64, -0.97, 30.05], [1.66, -10.48, 6.95], [0.0, -9.53, 8.61], [1.65, -10.48, 10.27], [0.0, -9.52, 13.59], [1.65, -10.48, 15.25], [0.0, -9.52, 16.92], [1.65, -10.48, 20.13], [0.0, -9.52, 21.79], [1.65, -10.48, 23.46], [0.04, -9.54, 26.73], [1.68, -10.49, 28.4], [0.03, -9.54, 30.07], [-4.94, -10.48, 6.95], [-6.59, -9.53, 8.61], [-4.95, -10.48, 10.27], [-6.6, -9.52, 13.59], [-4.95, -10.48, 15.25], [-6.6, -9.52, 16.92], [-4.95, -10.48, 20.13], [-6.6, -9.52, 21.79], [-4.95, -10.48, 23.46], [-6.56, -9.54, 26.76], [-4.91, -10.49, 28.42], [-6.57, -9.54, 30.09], [0.27, -9.24, 50.11], [2.54, -8.97, 50.68], [-6.56, -10.06, 48.73], [-0.82, -7.74, 48.66], [0.04, -8.92, 46.74], [2.49, -8.91, 46.77], [-6.56, -10.06, 44.86], [-0.82, -7.75, 44.86], [0.04, -8.91, 42.96], [2.48, -8.89, 42.96], [-6.56, -10.06, 41.06], [-0.82, -7.75, 41.06], [0.04, -8.91, 39.16], [2.48, -8.89, 39.16], [-6.56, -10.06, 37.27], [-0.81, -7.76, 37.25], [0.03, -8.9, 35.3], [2.47, -8.88, 35.35], [-6.35, -10.36, 33.88], [-0.77, -7.83, 33.35], [-3.03, -4.66, 50.11], [-0.76, -4.4, 50.68], [0.03, -5.49, 48.73], [-4.12, -3.17, 48.66], [-3.26, -4.35, 46.74], [-0.81, -4.34, 46.77], [0.04, -5.48, 44.86], [-4.12, -3.18, 44.86], [-3.26, -4.34, 42.96], [-0.82, -4.32, 42.96], [0.04, -5.48, 41.06], [-4.12, -3.18, 41.06], [-3.26, -4.34, 39.16], [-0.82, -4.32, 39.16], [0.04, -5.49, 37.27], [-4.11, -3.19, 37.26], [-3.27, -4.33, 35.3], [-0.83, -4.3, 35.35], [0.25, -5.78, 33.88], [-4.08, -3.24, 33.37], [-6.33, -0.09, 50.11], [-0.76, -11.26, 50.68], [-3.26, -0.92, 48.73], [-4.12, -10.03, 48.66], [-3.26, -11.21, 46.74], [-0.81, -11.2, 46.77], [-3.26, -0.91, 44.86], [-4.12, -10.03, 44.86], [-3.26, -11.2, 42.96], [-0.82, -11.18, 42.96], [-3.26, -0.91, 41.06], [-4.12, -10.03, 41.06], [-3.26, -11.2, 39.16], [-0.82, -11.18, 39.16], [-3.26, -0.92, 37.27], [-4.11, -10.04, 37.26], [-3.28, -11.19, 35.31], [-0.83, -11.16, 35.35], [-3.04, -1.21, 33.9], [-4.07, -10.12, 33.36], [-6.33, -6.95, 50.11], [-4.06, -6.69, 50.68], [-3.26, -7.78, 48.73], [-7.42, -5.46, 48.66], [-6.56, -6.64, 46.74], [-4.11, -6.62, 46.77], [-3.26, -7.77, 44.86], [-7.42, -5.46, 44.86], [-6.56, -6.63, 42.96], [-4.12, -6.6, 42.96], [-3.26, -7.77, 41.06], [-7.42, -5.46, 41.06], [-6.56, -6.63, 39.16], [-4.12, -6.6, 39.16], [-3.26, -7.77, 37.27], [-7.41, -5.48, 37.25], [-6.57, -6.62, 35.3], [-4.13, -6.59, 35.35], [-3.05, -8.08, 33.89], [-7.37, -5.54, 33.35], [0.27, -2.38, 50.11], [-7.36, -2.12, 50.68], [-6.56, -3.21, 48.73], [-0.82, -0.89, 48.66], [0.04, -2.07, 46.74], [-7.4, -2.05, 46.77], [-6.56, -3.2, 44.86], [-0.82, -0.89, 44.86], [0.04, -2.06, 42.96], [-7.42, -2.03, 42.96], [-6.56, -3.2, 41.06], [-0.82, -0.89, 41.06], [0.04, -2.06, 39.16], [-7.42, -2.03, 39.16], [-6.56, -3.21, 37.27], [-0.81, -0.9, 37.26], [0.03, -2.05, 35.31], [-7.43, -2.02, 35.36], [-6.36, -3.49, 33.89], [-0.76, -0.98, 33.37]], "largest_force_eV_per_A": 0.017}, "run_times": ["structure search with the learned potential PET-MAD and D3 (244 atoms): 481 s on 16 vCPUs (AMD EPYC).", "r²SCAN+rVV10 potentials and edges of a bulk crystal in our DFT code, 2 runs (2 to 6 atoms): 6 to 12 s each on 16 vCPUs (AMD EPYC).", "HSE06 band edges of a bulk crystal in our DFT code, 2 runs (2 to 6 atoms): 4 to 15 s each on 16 vCPUs (AMD EPYC).", "r²SCAN+rVV10 relaxation of a slab in our DFT code, 3 runs (100 to 244 atoms): 38 to 683 s each on 16 vCPUs (AMD EPYC).", "r²SCAN+rVV10 single point of a slab in our DFT code, 3 runs (100 to 244 atoms): 26 to 312 s each on 16 vCPUs (AMD EPYC)."]}